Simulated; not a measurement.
{"film": "amorphous In–Sn–Zn oxide (In:Sn:Zn = 4:1:1)", "defect": "one H in an oxygen vacancy", "series": "Single H atoms in oxygen vacancies in amorphous In–Sn–Zn oxide (In:Sn:Zn = 4:1:1), from site to site", "method": "Plane-wave PAW DFT in our DFT code, at the one k-point (¼, ¼, ¼) and at the film's own fixed lattice. r²SCAN found the structures, with the middle of a smooth cutoff at 330 eV in the searches and then at 540 eV. HSE06, DD-PBE0 and HISS are single points at those structures, at 510 eV. DD-PBE0 has 1/ε∞ = 0.248 of exact exchange, by the film's calculated ε∞, and HISS is a double range-separated hybrid. An even number of electrons was relaxed without spin, and then tested for a lower magnetic state in r²SCAN, but in the hybrids only at saddles with a narrow gap. \"HSE06, relaxed\" is no single point, but has each structure converged again in HSE06. At each charge DFT relaxed starting structures about the site, and for a full shell that stayed there a learned potential proposed more. The lowest form at the site was taken, which needn't be the lowest in the cell. Where hops were searched, it then settled, step by step, into any lower minimum that it reaches with its electrons kept, either over less than 0.2 eV or, if that minimum is no hop away, by a way no higher than its lowest hop. Values are for the settled form unless they say otherwise. Only forms with the H on metal were searched, and a hydroxyl beside trapped electrons may lie lower, as one did by 1.1 eV in r²SCAN in a cell of amorphous SnO₂. Further electrons count as the defect's if a metal within 4.2 Å of the H has a good share of them, so their trap may be a new bond beside it. Some starts at −1 moved metals, an O or the H by 1 to 3 Å to make room for one, and how fast such a form arises is unknown. The learned potential followed up only the first round of those starts, and only where that gave a new or lower form. A hop moves an O or H by over 1.5 Å to another site, or changes what an H is bonded to. It keeps any trapped electrons at every minimum and saddle on its way, and in r²SCAN has a barrier back of at least 0.15 eV. Its barrier is r²SCAN's highest saddle over the start, with no zero-point energy or correction for images. Where it has several, those within 0.1 eV of that one were tested too, and some lower ones, as where its prefactor is large. Its rate adds the waiting time over any of them that lengthens the wait by a quarter or more in some method. An untested one may still be the slowest. A rate is along that one way, and counts no time in any minimum but the start. A hop's end may fall further. A single hop may be undone, so these aren't the activation energies of diffusion. Climbing-image nudged elastic bands (NEBs) ran towards the likeliest neighbouring minima. A saddle was sought at each hump, and any that converged was relaxed down both sides, until saddles, or NEBs with no hump, joined the two ends, or a few rounds had run. The lowest hops found are given, with each sort of end in turn. Rates are from harmonic transition-state theory with quantum modes and no thermal expansion, times Skodje and Truhlar's tunnelling factor for a parabolic barrier. A prefactor is one saddle's rate divided by exp(−barrier/kT), so it includes the zero-point energy, which the barrier leaves out. Every method's rate has r²SCAN's prefactor, in which any other mode within 15 cm⁻¹ of zero counts as 15. The modes are the whole cell's, at the lower cutoff. Structures and charges are r²SCAN's. A metal counts as bonded to O and to H within 2.65 and 2.45 Å for In, 2.6 and 2.35 Å for Sn and 2.5 and 2.25 Å for Zn. A bond to O is broken or made if it passes that by 0.15 Å on both sides. Coordinates are in Å from the O, the vacant site, the H or the middle of two H.", "film's_making": "The film is modelled by 6 cubic and periodic cells of 150 atoms, with no surface and no hydrogen of their own. They're fully oxidised (In at +3, Sn at +4, Zn at +2), so no cation dopes them, and they have no carriers. A learned potential cooled each from a melt, at 30 K/ps from 1,900 to 700 K, at no pressure. Its cations began mixed at random, and cells so small can't show whether they would separate. r²SCAN relaxed the cells to zero pressure, though a cube keeps a shear stress, mostly of 1 to 2 GPa, and aged them: it put a vacancy (neutral, and +2) or a proton at each O, or a hydride beside each metal atom, relaxed, undid that and relaxed again, and kept forms that were over 0.04 eV lower with no O–O or metal–metal bond. A wider search can still find lower ones. A sputtered or ALD film isn't made so, and its structure may differ.", "known_errors": "A random sample of defects was repeated, across some tens of amorphous oxides of In or Sn with various other cations. At the same structures, 55 r²SCAN barriers differed in VASP by 0.04 eV (root mean square; 5% of their mean). Against the RPA at the same structures, 227 barriers differed by 14% of their mean in r²SCAN, 8% in HSE06, 7% in DD-PBE0 and 18% in HISS (root mean squares). On average r²SCAN's were 7% lower, and HISS's 7% higher. The following tests are of the same methods in amorphous In–Ga–Zn oxides, and not in this film. At 34 sites r²SCAN's search was repeated with twice the effort and another seed. Of their 50 lowest barriers, 37 stayed within 0.05 eV. The rest moved by a median of 24%, and three several-fold, mostly as the defect began in another form. At the full cutoff and with opposite finite differences, 12 hops' r²SCAN prefactors moved by 0.08 of a decade (root mean square; 20%), but the harmonic approximation itself wasn't tested. Converged again in cells eight times as large, in r²SCAN at the lower cutoff, 61 barriers moved by 0.10 eV (root mean square; 12% of their mean), and most where the defect rearranges the film widely. Nine more had saddles whose filled level lay over r²SCAN's conduction edge or within 0.3 eV of it, and at least four of those ionised. Even with their electrons kept at the defect, the nine fell by 25% on average (17% in HSE06 at those structures), and two by over 75%.", "lab_check": "Nothing that this method gives for defects in this film has been checked against measurements. Against six measured amorphous oxides with Sn or Mg, HSE06's gaps were on average 31% too narrow, and HISS's and DD-PBE0's 12 and 15% off (root mean squares). What follows is of the same method in oxides of In, Ga and Zn alone. We found no measured barrier or rate that is known to be this defect's, so these values are unchecked. Models of films' anneals and transistors' drift that were built on like calculations have missed their tests against measurements.", "cell": {"atoms": "In40 Sn10 Zn10 O90", "side_Å": 12.47, "film's_density_g/cm³": 6.72}, "site": "cell 2, site 126 (In3), an O that was chosen at random, apart from its cell's others", "charges": [{"charge": "+1", "start": {"vacant_O_site_in_the_perfect_film": {"its_metals_(and_how_many_O_each_has)": "In at 2.04 Å (4 O), In at 2.10 Å (6 O), In at 2.15 Å (5 O)", "Bader_charge_e": -1.3, "electron's_potential_energy_over_the_mean_at_O_eV": 0.0}, "hydrogen_is": "H on metal", "hydrogen": [{"nearest_O_Å": 2.614, "its_metals": "In at 1.79 Å (3 O), In at 1.92 Å (5 O)", "Bader_charge_e": -0.42}]}, "search": "65 relaxations at neighbouring places, 35 NEBs and 41 saddles", "hops": [{"hop": "H moves among the metals", "saddles_on_the_way": 1, "H_moves_Å": [1.8], "film's_change": {"furthest_move": "O by 2.12 Å", "move_over_0.5_Å": "3 O and 2 In", "bonds_broken": "3 In–O and 1 Sn–O", "bonds_made": "2 In–O and 1 Sn–O"}, "saddle": {"its_unstable_mode_moves_most": "O", "hydrogen": [{"nearest_O_Å": 2.308, "its_metals": "In at 1.76 Å (4 O), In at 1.94 Å (5 O)", "Bader_charge_e": -0.4}], "moving_O's_metals": "In at 2.08 Å (4 O), In at 2.09 Å (6 O), Zn at 2.26 Å (5 O)", "atoms_within_3.5_Å_of_the_moving_O_xyz": "O 0.00 0.00 0.00; In -1.45 -1.49 0.07; In -0.02 1.95 0.75; Zn 1.10 -1.27 -1.51; O 2.16 1.46 0.71; H -1.13 -1.92 1.75; O -0.21 -2.70 -1.06; O -2.64 -0.43 -1.19; O 1.24 0.38 -2.63; In 2.50 -0.41 1.57; O 2.75 -1.26 -0.43; O 0.58 2.73 -1.24; O -1.03 1.35 2.68; In -0.52 1.64 -2.66; In 2.55 1.47 -1.36; In -0.89 -0.71 3.24", "imaginary_wavenumber_cm⁻¹": 85}, "end": {"hydrogen_is": "H on metal", "hydrogen": [{"nearest_O_Å": 2.469, "its_metals": "In at 1.77 Å (4 O)", "Bader_charge_e": -0.39}]}, "end_over_the_start_eV": {"r²SCAN": -0.16, "HSE06": -0.14, "DD-PBE0": -0.14, "HISS": -0.04, "HSE06, relaxed": -0.13}, "barrier_eV": {"r²SCAN": 0.48, "HSE06": 0.55, "DD-PBE0": 0.55, "HISS": 0.73, "HSE06, relaxed": 0.53}, "barrier's_range_across_methods": {"eV": 0.25, "percent_of_their_mean": 44}, "zero-point_change_eV": -0.02, "rates": {"100 °C": {"prefactor_THz": 6.1, "log10_of_the_rate_per_second": {"r²SCAN": 6.4, "HSE06": 5.4, "DD-PBE0": 5.4, "HISS": 3.0, "HSE06, relaxed": 5.6}, "range_in_decades": 3.4, "H's_rate_over_D's": 1.0}, "250 °C": {"prefactor_THz": 5.6, "log10_of_the_rate_per_second": {"r²SCAN": 8.2, "HSE06": 7.5, "DD-PBE0": 7.5, "HISS": 5.8, "HSE06, relaxed": 7.6}, "range_in_decades": 2.4, "H's_rate_over_D's": 1.0}, "400 °C": {"prefactor_THz": 5.4, "log10_of_the_rate_per_second": {"r²SCAN": 9.2, "HSE06": 8.6, "DD-PBE0": 8.6, "HISS": 7.3, "HSE06, relaxed": 8.8}, "range_in_decades": 1.9, "H's_rate_over_D's": 1.0}}}, {"hop": "from H on metal to a hydroxyl", "saddles_on_the_way": 2, "H_moves_Å": [1.9], "film's_change": {"furthest_move": "O by 1.03 Å", "move_over_0.5_Å": "5 O and 3 In", "bonds_broken": "6 In–O", "bonds_made": "4 In–O and 1 Zn–O"}, "saddle": {"its_unstable_mode_moves_most": "H", "hydrogen": [{"nearest_O_Å": 1.635, "its_metals": "In at 1.88 Å (3 O), In at 2.16 Å (5 O)", "Bader_charge_e": -0.15}], "atoms_within_3.5_Å_of_the_moving_H_xyz": "H 0.00 0.00 0.00; O 1.47 -0.66 0.25; In -1.18 0.40 -1.41; In -0.93 0.96 1.70; Zn 0.70 -2.16 1.30; O 1.20 1.44 1.87; O -0.91 -1.35 2.24; O -0.26 -0.96 -2.64; In 2.60 1.10 0.35; O 0.92 -3.13 -0.37; In 2.46 -1.84 -1.22; O -1.13 2.37 -2.04; O 2.87 0.27 -1.84; O -1.14 3.04 1.18; O 1.87 2.84 -0.70; Zn 1.45 -0.01 -3.16", "imaginary_wavenumber_cm⁻¹": 882}, "end": {"hydrogen_is": "a hydroxyl", "hydrogen": [{"nearest_O_Å": 0.973, "next_O_Å": 2.59, "between_those_O_Å": 3.37, "nearest_O's_metals": "Zn at 2.14 Å (4 O), In at 2.19 Å (6 O), In at 2.21 Å (5 O)", "Bader_charge_e": 0.52}], "trapped_electrons": {"of_the_highest_filled_level": "In with 3 O has 20% (and gains 0.69 e), In with 5 O has 12% (and gains 0.38 e)", "closest_of_those_metals": "In–In at 2.85 Å, against 3.56 in the perfect film"}}, "end_over_the_start_eV": {"r²SCAN": -0.63, "HSE06": -0.75, "DD-PBE0": -0.75, "HISS": -0.63}, "barrier_eV": {"r²SCAN": 0.78, "HSE06": 0.82, "DD-PBE0": 0.82, "HISS": 1.02, "HSE06, relaxed": 0.84}, "barrier's_range_across_methods": {"eV": 0.24, "percent_of_their_mean": 29}, "zero-point_change_eV": -0.06, "rates": {"100 °C": {"prefactor_THz": 21.0, "log10_of_the_rate_per_second": {"r²SCAN": 2.8, "HSE06": 2.2, "DD-PBE0": 2.2, "HISS": -0.5, "HSE06, relaxed": 1.9}, "range_in_decades": 3.3, "H's_rate_over_D's": 2.4}, "250 °C": {"prefactor_THz": 11.0, "log10_of_the_rate_per_second": {"r²SCAN": 5.5, "HSE06": 5.1, "DD-PBE0": 5.1, "HISS": 3.2, "HSE06, relaxed": 4.9}, "range_in_decades": 2.4, "H's_rate_over_D's": 1.8}, "400 °C": {"prefactor_THz": 7.9, "log10_of_the_rate_per_second": {"r²SCAN": 7.1, "HSE06": 6.7, "DD-PBE0": 6.7, "HISS": 5.2, "HSE06, relaxed": 6.6}, "range_in_decades": 1.8, "H's_rate_over_D's": 1.6}}, "notes": ["At the end, relaxing in HSE06 led to another structure, with a move of 0.7 Å, so that has no value."]}, {"hop": "from H on metal to a hydroxyl", "saddles_on_the_way": 1, "H_moves_Å": [2.51], "film's_change": {"furthest_move": "O by 0.59 Å", "move_over_0.5_Å": "2 O and 1 In", "bonds_broken": "1 In–O", "bonds_made": "2 Sn–O"}, "saddle": {"its_unstable_mode_moves_most": "H", "hydrogen": [{"nearest_O_Å": 1.634, "its_metals": "In at 1.85 Å (3 O), In at 2.07 Å (5 O)", "Bader_charge_e": -0.12}], "atoms_within_3.5_Å_of_the_moving_H_xyz": "H 0.00 0.00 0.00; O -1.34 0.92 -0.16; In 0.86 -0.76 -1.45; In 1.20 -0.19 1.67; O -0.95 -0.96 1.97; O 1.19 1.93 1.19; In -2.48 -0.90 0.34; O 1.34 1.22 -2.03; O -0.64 -0.17 -2.70; In -1.05 1.81 -2.12; In -0.91 2.69 0.95; O -1.81 -2.26 -1.14; In 2.08 2.66 -0.76", "imaginary_wavenumber_cm⁻¹": 971}, "end": {"hydrogen_is": "a hydroxyl", "hydrogen": [{"nearest_O_Å": 0.97, "next_O_Å": 2.36, "between_those_O_Å": 2.81, "nearest_O's_metals": "In at 2.16 Å (6 O), In at 2.27 Å (6 O), In at 2.36 Å (6 O)", "Bader_charge_e": 0.53}], "trapped_electrons": {"of_the_highest_filled_level": "In with 3 O has 20% (and gains 0.67 e), In with 5 O has 12% (and gains 0.42 e)", "closest_of_those_metals": "In–In at 2.88 Å, against 3.56 in the perfect film"}}, "end_over_the_start_eV": {"r²SCAN": -0.56, "HSE06": -0.67, "DD-PBE0": -0.67, "HISS": -0.59, "HSE06, relaxed": -0.66}, "barrier_eV": {"r²SCAN": 0.93, "HSE06": 0.99, "DD-PBE0": 1.0, "HISS": 1.2, "HSE06, relaxed": 1.0}, "barrier's_range_across_methods": {"eV": 0.26, "percent_of_their_mean": 26}, "zero-point_change_eV": -0.04, "rates": {"100 °C": {"prefactor_THz": 3.7, "log10_of_the_rate_per_second": {"r²SCAN": 0.0, "HSE06": -0.8, "DD-PBE0": -0.9, "HISS": -3.6, "HSE06, relaxed": -1.0}, "range_in_decades": 3.6, "H's_rate_over_D's": 2.3}, "250 °C": {"prefactor_THz": 2.0, "log10_of_the_rate_per_second": {"r²SCAN": 3.3, "HSE06": 2.8, "DD-PBE0": 2.7, "HISS": 0.8, "HSE06, relaxed": 2.6}, "range_in_decades": 2.5, "H's_rate_over_D's": 1.8}, "400 °C": {"prefactor_THz": 1.6, "log10_of_the_rate_per_second": {"r²SCAN": 5.2, "HSE06": 4.8, "DD-PBE0": 4.7, "HISS": 3.2, "HSE06, relaxed": 4.7}, "range_in_decades": 2.0, "H's_rate_over_D's": 1.6}}}]}], "note_on_the_runs": "A run of rough relaxations has up to four, with the time of all and the steps of the longest.", "run_times": ["rough r²SCAN relaxations of a search, in our DFT code, 22 runs (150 atoms): 380 to 1,463 s each on 4 vCPUs (AMD EPYC, AMD EPYC 9755, Intel Xeon).", "rough r²SCAN bands, with their saddles and descents, in our DFT code, 35 runs (150 atoms): 229 to 3,207 s each on 4 vCPUs (AMD EPYC, AMD EPYC 9755, Intel Xeon).", "r²SCAN saddle search and single point, in our DFT code, 3 runs (150 atoms): 382 to 838 s each on 8 vCPUs (Intel Xeon).", "single points in HSE06, DD-PBE0, HISS, with the search for lower states, in our DFT code, 6 runs (150 atoms): 36 to 47 s each on one H100.", "HSE06 saddle search and single point, in our DFT code, 3 runs (150 atoms): 33 to 43 s each on one H100.", "r²SCAN relaxation and single point, in our DFT code, 3 runs (150 atoms): 571 to 851 s each on 8 vCPUs (Intel Xeon).", "HSE06 relaxation and single point, in our DFT code, 3 runs (150 atoms): 21 to 26 s each on one H100.", "the whole cell's rough r²SCAN force constants, by finite differences, in our DFT code, 4 runs (150 atoms): 152 to 177 s each on one H100."]}